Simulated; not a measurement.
{"material": "Pbcn W₂C(101) on P-3m1 HfS₂(0001)", "family": "metals on semiconductors and insulators", "design": {"substrate": "HfS2", "film": "W2C", "fit": 1}, "method": "One abrupt interface between two stoichiometric slabs in vacuum, at 0 K, with the film strained to the substrate. Indices are on the axes of each space group's standard setting. Each crystal was relaxed beforehand in r²SCAN+rVV10 in VASP. The learned potential PET-MAD ranked its faces and endings, and with D3 chose the arrangement, and but for magnetic metals and some other magnets set the film's thinning and inner displacements and each slab's far face, which DFT holds as they are. r²SCAN+rVV10 in our DFT code (PAW, 480 eV, dipole correction) relaxed up to 6 Å on each side of the interface, and the same atoms of each slab alone, for up to three pairs of endings. The values are those of the pair with the highest work of separation less the cost of its two cuts, which is the potential's less what the bare slabs gain in DFT. Band edges are those of the unstrained bulk crystals in HSE06, plus any spin–orbit shift from r²SCAN in VASP, lined up by the atoms' potentials in each slab's middle, and followed to the interface along any field there.", "check_against_measurements": {"summary": "The barriers were compared with published measurements on 249 pairs, whatever face was measured and with a pair's two barriers related by its measured gap, and were 0.45 eV off for electrons and 0.53 for holes (root mean square), with the largest misses on wide gaps. Their differences between two substrates under one metal beat predicting none, though for electrons only narrowly without the gaps of over 5 eV, but those between two metals on one substrate didn't: they were 0.44 eV off against 0.38, though 70% of those measured at 0.2 eV or more had the right sign. The works were compared with those of 62 pairs, mostly from liquid drops on ceramics or glass and then raised by 28% (the median by which the solid metals' calculated surface energies exceed their liquids' measured surface tensions), and were 0.76 J/m² too high on average, most of all on nitrides, SiC and diamond, and their differences were worse than predicting none (1.04 against 0.54 J/m²). The dipole is unchecked. Where two metals' barriers were calculated to differ by 0.65 eV or more, the measured difference was typically a third of that, so a ranking of metals is the calculation's, and may not hold in real contacts. The 25 electron barriers that were calculated at 0.6 eV or less, with 1.5 eV or more for holes, were 0.5 eV too low on average. About a fifth of the library was added after this comparison: most of its magnets, ordered alloys and semimetals, every crystal of over 24 atoms, and those with Pr, Nd or a noble gas. Eleven electron barriers with those metals, seven of them Cr's, were then 0.77 eV off, or 0.43 without Cr on BN, which was 2.2 eV too low. Three more were stopped unfinished.", "properties": {"electron barrier": {"bar": "missed, with an error in a change of substrate of 0.63 eV, against a bar of 0.40 and 1.31 for predicting no change", "least_change_taken_as_resolved": "0.65 eV"}, "hole barrier": {"bar": "missed, with an error in a change of substrate of 0.80 eV, against a bar of 0.40 and 1.71 for predicting no change", "least_change_taken_as_resolved": "0.8 eV"}}, "failed": {"a barrier's change between two metals on one substrate": "an error of 0.44 eV, against a bar of 0.40 and 0.38 for predicting no change", "work of separation": "an error in a change of 1.04 J/m², against a bar of 0.45 and 0.54 for predicting no change"}}, "known_limit": "Against measurements of liquid metals on crystals with a gap, this method's works of separation did worse than predicting no change. They are those of ideal, clean faces, and can be many times the measured ones, above all on diamond, SiC and nitrides.", "warnings": ["Nothing tests how far the two crystals would react in time, or whether this interface could be grown. Other faces, endings or oxygen contents can give very different values."], "substrate": {"formula": "HfS2", "space_group": "P-3m1", "lattice_lengths_A": [3.63, 3.63, 5.885], "face": "(0001)", "cells_in_the_ending": 1, "outer_planes_before_relaxing": "S, Hf at 1.4 Å, S at 2.9 Å", "on_the_relaxed_bare_face": "each element's outermost atom lies at a depth of 0.0 Å for S and 1.4 Å for Hf", "hse06_gap_eV": 1.85, "r2scan_rvv10_gap_without_spin_orbit_coupling_eV": 1.33, "spin_orbit_coupling_included": true, "bare_ionisation_energy_eV": 6.81, "bare_electron_affinity_eV": 4.96}, "film": {"formula": "W2C", "space_group": "Pbcn", "lattice_lengths_A": [4.705, 6.063, 5.194], "face": "(101)", "cells_in_the_ending": 1, "outer_planes_before_relaxing": "W, W₂ at 1.2 Å, WC₂ at 1.5 Å, W at 1.7 Å (the cut goes through a plane of W₂, and leaves it partly filled, with W)", "on_the_relaxed_bare_face": "each element's outermost atom lies at a depth of 0.0 Å for W and 0.7 Å for C", "note": "The lattice lengths are the unstrained crystal's, and the bare levels the strained film's.", "bare_work_function_eV": 4.25}, "fit": "1 cell of W₂C(101) on 4 of HfS₂(0001), with [010] along [1-100], in 45.6 Å² and 90 atoms; the film is strained by +3.7% and +3.6% in the plane and −2.5% along its normal", "values": {"electron_barrier_eV": 0.37, "hole_barrier_eV": 1.48, "work_of_separation_J_per_m2": 1.86, "shortest_distance_across_A": 2.39, "interface_dipole_eV": -1.08}, "standard_errors": {}, "definitions": {"electron_barrier_eV": "The substrate's conduction edge less the Fermi level.", "hole_barrier_eV": "The Fermi level less the substrate's valence edge.", "work_of_separation_J_per_m2": "The energy to part the interface into two relaxed slabs, with the film still strained.", "shortest_distance_across_A": "The shortest distance between an atom of the substrate and one of the film.", "interface_dipole_eV": "How far joining raises the film's levels against the substrate's, from where a common vacuum level puts them."}, "search": ["the learned potential PET-MAD, with D3's dispersion, relaxed 48 placings of 3 pairs of endings, and has a work of separation of 1.87 J/m² for this one", "HfS₂ ends, before relaxing and in one cell of its face, in S, Hf at 1.4 Å, S at 2.9 Å", "W₂C ends, before relaxing and in one cell of its face, in W, W₂ at 1.2 Å, WC₂ at 1.5 Å, W at 1.7 Å (the cut goes through a plane of W₂, and leaves it partly filled, with W)"], "other_endings": ["in the same DFT with W₂C ending in W₂, WC₂ at 0.4 Å, W at 0.6 Å, W₂ at 1.8 Å, which ranks 0.43 J/m² behind: electron barrier 0.22 eV, hole barrier 1.62 eV, dipole −0.75 eV and work of separation 1.37 J/m², with a bare work function of 4.44 eV for W₂C and W–S nearest across (its joined cell's furthest atom, of W, moved 0.35 Å; less sure, for charge in r²SCAN's own bands)", "in the same DFT with W₂C ending in WC₂, W₂ at 0.5 Å, W₂ at 1.7 Å, WC₂ at 2.1 Å (the cut goes through a plane of W₂C₂, and leaves it partly filled, with WC₂), which ranks 0.82 J/m² behind: electron barrier 0.23 eV, hole barrier 1.61 eV, dipole −0.64 eV and work of separation 1.05 J/m², with a bare work function of 4.56 eV for W₂C and W–S nearest across (its joined cell's furthest atom, of W, moved 0.49 Å; less sure, for charge in r²SCAN's own bands)"], "bonding": "shortest distance across 2.39 Å (W–S, the film's atom first); contacts within 1.17 times their covalent radii and 0.7 Å of both atoms' shortest: W–S 15.3 per nm² at 2.39–2.96 Å, W–Hf 4.4 per nm² at 3.04–3.05 Å", "structure": {"cell_A": [[0.0, 6.287, 0.0], [-7.26, 0.0, 0.0], [0.0, 0.0, 48.0]], "symbols": "S Hf S S Hf S S Hf S S Hf S S Hf S S Hf S S Hf S S Hf S S Hf S S Hf S S Hf S S Hf S S Hf S S Hf S S Hf S S Hf S W C C W W W W C C W W W W C C W W W W C C W W W W C C W W W W C C W W W W C C W W W", "substrate_atoms": 48, "positions_from_the_learned_potential_A": [[-1.82, 1.04, 7.44], [-3.64, 6.27, 8.88], [-3.63, 2.09, 10.31], [-1.81, 1.05, 13.32], [-3.63, 6.29, 14.76], [-3.63, 2.1, 16.19], [-1.81, 1.05, 19.21], [-3.63, 6.29, 20.64], [-3.63, 2.1, 22.08], [-1.76, 1.16, 25.06], [-3.6, 0.02, 26.22], [-3.59, 1.95, 28.03], [-3.63, 4.18, 7.44], [-5.45, 3.13, 8.88], [-5.45, 5.23, 10.31], [-3.63, 4.19, 13.32], [-5.44, 3.14, 14.76], [-5.44, 5.24, 16.19], [-3.63, 4.19, 19.21], [-5.44, 3.14, 20.64], [-5.44, 5.24, 22.08], [-3.55, 4.1, 25.11], [-5.42, 3.14, 26.57], [-5.39, 5.37, 27.85], [-5.45, 1.04, 7.44], [-0.01, 6.27, 8.88], [-0.0, 2.09, 10.31], [-5.44, 1.05, 13.32], [0.0, 0.0, 14.76], [-7.26, 2.1, 16.19], [-5.44, 1.05, 19.21], [0.0, 0.0, 20.64], [-7.26, 2.1, 22.08], [-5.47, 1.1, 25.01], [-0.02, 6.27, 26.41], [-7.07, 1.92, 28.09], [-0.0, 4.18, 7.44], [-1.82, 3.13, 8.88], [-1.82, 5.23, 10.31], [-0.0, 4.19, 13.32], [-1.81, 3.14, 14.76], [-1.81, 5.24, 16.19], [-0.0, 4.19, 19.21], [-1.81, 3.14, 20.64], [-1.81, 5.24, 22.08], [-7.23, 4.15, 25.09], [-1.71, 3.17, 26.68], [-1.94, 5.41, 27.95], [-7.04, 5.48, 40.3], [-1.38, 4.22, 40.56], [-4.95, 5.65, 40.36], [-2.92, 5.57, 40.01], [-2.6, 2.73, 39.87], [-4.95, 3.92, 39.04], [-5.05, 0.9, 38.92], [-6.49, 2.42, 38.83], [-2.87, 0.9, 38.74], [-0.67, 0.88, 38.53], [-0.62, 3.95, 38.47], [-3.07, 2.43, 37.31], [-3.01, 5.59, 37.27], [-4.53, 4.04, 37.03], [-0.88, 5.61, 37.04], [-5.99, 5.64, 36.79], [-5.98, 2.46, 36.7], [-1.01, 4.02, 35.63], [-1.0, 0.87, 35.58], [-2.5, 2.46, 35.33], [-6.11, 0.85, 35.32], [-3.96, 0.89, 35.06], [-3.97, 4.03, 35.02], [-6.24, 2.46, 33.93], [-6.26, 5.61, 33.87], [-0.48, 4.02, 33.65], [-4.1, 5.62, 33.63], [-1.95, 5.61, 33.37], [-1.94, 2.43, 33.29], [-4.23, 3.99, 32.24], [-4.22, 0.85, 32.12], [-5.71, 2.41, 31.9], [-2.11, 0.87, 31.82], [-7.22, 0.83, 31.74], [-7.24, 3.94, 31.64], [-2.31, 2.66, 30.57], [-2.17, 5.41, 30.56], [-3.78, 4.07, 30.09], [-0.1, 5.74, 30.28], [-5.27, 5.53, 30.27], [-5.18, 2.54, 29.9], [-0.1, 4.16, 28.97]], "relaxed_positions_A": [[-1.82, 1.04, 7.44], [-3.64, 6.27, 8.88], [-3.63, 2.09, 10.31], [-1.81, 1.05, 13.32], [-3.63, 6.29, 14.76], [-3.63, 2.1, 16.19], [-1.81, 1.05, 19.21], [-3.63, 6.29, 20.64], [-3.63, 2.1, 22.08], [-1.85, 1.13, 25.03], [-3.67, -0.02, 26.23], [-3.68, 1.96, 28.0], [-3.63, 4.18, 7.44], [-5.45, 3.13, 8.88], [-5.45, 5.23, 10.31], [-3.63, 4.19, 13.32], [-5.44, 3.14, 14.76], [-5.44, 5.24, 16.19], [-3.63, 4.19, 19.21], [-5.44, 3.14, 20.64], [-5.44, 5.24, 22.08], [-3.64, 4.09, 25.1], [-5.54, 3.16, 26.61], [-5.42, 5.39, 27.88], [-5.45, 1.04, 7.44], [-0.01, 6.27, 8.88], [-0.0, 2.09, 10.31], [-5.44, 1.05, 13.32], [0.0, 0.0, 14.76], [-7.26, 2.1, 16.19], [-5.44, 1.05, 19.21], [0.0, 0.0, 20.64], [-7.26, 2.1, 22.08], [-5.49, 1.1, 25.0], [-0.05, 6.36, 26.44], [-7.26, 1.9, 28.05], [-0.0, 4.18, 7.44], [-1.82, 3.13, 8.88], [-1.82, 5.23, 10.31], [0.0, 4.19, 13.32], [-1.81, 3.14, 14.76], [-1.81, 5.24, 16.19], [0.0, 4.19, 19.21], [-1.81, 3.14, 20.64], [-1.81, 5.24, 22.08], [-7.3, 4.18, 25.1], [-1.76, 3.17, 26.64], [-1.93, 5.36, 27.97], [-6.97, 5.49, 40.37], [-1.31, 4.23, 40.62], [-4.89, 5.66, 40.43], [-2.85, 5.58, 40.07], [-2.53, 2.74, 39.93], [-4.88, 3.93, 39.1], [-4.98, 0.91, 38.98], [-6.42, 2.43, 38.9], [-2.8, 0.91, 38.8], [-0.6, 0.89, 38.59], [-0.56, 3.96, 38.53], [-3.0, 2.44, 37.38], [-2.95, 5.6, 37.34], [-4.46, 4.05, 37.09], [-0.82, 5.62, 37.1], [-5.92, 5.65, 36.86], [-5.91, 2.47, 36.76], [-0.94, 4.03, 35.69], [-0.93, 0.88, 35.64], [-2.43, 2.47, 35.39], [-6.04, 0.86, 35.39], [-3.89, 0.9, 35.12], [-3.9, 4.04, 35.08], [-6.19, 2.48, 33.98], [-6.21, 5.56, 33.96], [-0.45, 4.0, 33.68], [-4.05, 5.64, 33.69], [-1.91, 5.63, 33.42], [-1.87, 2.41, 33.35], [-4.2, 4.0, 32.27], [-4.18, 0.83, 32.18], [-5.66, 2.41, 31.95], [-2.07, 0.83, 31.86], [-7.18, 0.84, 31.78], [-7.21, 3.9, 31.67], [-2.25, 2.66, 30.76], [-2.13, 5.38, 30.59], [-3.74, 4.08, 30.12], [-0.05, 5.68, 30.35], [-5.24, 5.57, 30.34], [-5.13, 2.61, 29.96], [-0.0, 4.13, 28.93]], "largest_force_eV_per_A": 0.049}, "run_times": ["structure search with the learned potential PET-MAD and D3 (90 atoms): 168 s on 16 vCPUs (AMD EPYC).", "r²SCAN+rVV10 potentials and edges of a bulk crystal in our DFT code (3 atoms): 5 s on 16 vCPUs (AMD EPYC).", "HSE06 band edges of a bulk crystal in our DFT code (3 atoms): 8 s on 16 vCPUs (AMD EPYC).", "r²SCAN+rVV10 relaxation of a slab in our DFT code, 7 runs (42 to 90 atoms): 17 to 429 s each on 16 vCPUs (AMD EPYC, Intel Xeon).", "r²SCAN+rVV10 single point of a slab in our DFT code, 7 runs (42 to 90 atoms): 38 to 280 s each on 16 vCPUs (AMD EPYC, Intel Xeon)."]}